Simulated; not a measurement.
{"material": "amorphous Si₉₃Ti₇ oxynitride with 28% N", "family": "silicate, aluminate and oxynitride glasses", "design": {"Al": 0, "Mg": 0, "Sr": 0, "La": 0, "Y": 0, "Sc": 0, "Ta": 0, "Ti": 7, "nitrogen": 28}, "nominal_atomic_percent": {"Si": 33.76, "Ti": 2.54, "O": 45.86, "N": 17.83}, "method": "One small cell of this glass, which a learned potential quenched from the melt. r²SCAN in the DFT code relaxed the atoms without spin, in a cell whose volume the potential had set, and HSE06 was run on the result. A gap lies between a cell's highest filled and lowest empty levels at Γ, so tail and defect states count. The formation energy is from the elements' crystals and O₂ and N₂ molecules, with no correction. The quench is many orders of magnitude faster than any real melt's, and the glass has no hydrogen or pores, so a deposited film may be denser or lighter. This composition may crystallise, unmix or lose nitrogen when it is really melted.", "check_against_measurements": "None of these values has been checked against measurements.", "atoms_in_the_cell": {"N": 14, "O": 37, "Si": 27, "Ti": 2}, "shows_crystalline_order": false, "formation_energy_ev_per_atom": -2.335, "r2scan_gap_ev": 2.132, "hse06_gap_ev": 3.273, "relaxation": {"converged": true, "steps": 10, "energy_change_ev": -0.179, "largest_force_left_ev_per_angstrom": 0.049}, "structure_from_the_learned_potential": {"cubic_cell_side_angstrom": 10.217, "positions_angstrom": {"N": [[5.32, 1.237, 3.071], [2.586, 0.187, 3.752], [5.889, 8.475, 6.868], [6.454, 3.897, 2.522], [1.522, 6.629, 5.83], [2.471, 7.681, 7.833], [3.558, 2.914, 2.607], [3.619, 8.288, 5.239], [1.423, 9.425, 9.658], [9.835, 3.998, 9.243], [8.552, 9.951, 7.098], [8.774, 2.609, 6.611], [5.058, 5.509, 8.996], [5.472, 6.786, 1.896]], "O": [[0.319, 9.673, 1.56], [8.753, 3.135, 3.928], [9.999, 7.169, 0.328], [5.044, 0.937, 6.683], [2.954, 0.623, 1.241], [0.718, 1.769, 0.299], [8.424, 1.715, 9.082], [5.903, 7.239, 4.483], [7.718, 6.685, 8.406], [4.58, 5.961, 6.387], [5.002, 3.062, 4.936], [8.363, 7.658, 5.311], [0.102, 1.047, 5.125], [0.401, 4.246, 5.462], [7.092, 9.127, 2.932], [2.693, 1.823, 5.845], [4.319, 3.41, 7.316], [7.756, 1.408, 2.282], [2.173, 4.941, 3.678], [7.383, 4.145, 8.344], [7.354, 5.506, 0.367], [7.73, 6.282, 2.916], [8.149, 5.13, 5.374], [7.632, 0.725, 4.782], [3.948, 9.699, 8.582], [3.498, 7.776, 0.166], [0.082, 6.33, 8.003], [2.528, 5.014, 7.941], [10.056, 6.207, 3.808], [1.53, 9.555, 6.096], [3.354, 5.362, 1.382], [4.676, 9.025, 2.882], [6.483, 10.216, 8.786], [1.244, 3.996, 1.364], [8.972, 3.456, 1.371], [2.759, 7.579, 2.661], [8.819, 9.342, 9.709]], "Si": [[1.048, 5.524, 4.662], [8.098, 0.188, 8.707], [5.935, 7.99, 3.03], [5.163, 2.957, 3.305], [9.066, 3.765, 5.377], [4.982, 7.433, 5.813], [6.894, 0.496, 3.32], [4.181, 4.992, 7.701], [8.648, 3.116, 8.283], [10.188, 8.787, 0.192], [5.299, 9.892, 7.706], [8.835, 0.976, 5.884], [6.656, 5.466, 9.019], [4.251, 2.286, 6.184], [3.775, 6.907, 1.494], [2.253, 8.132, 6.207], [0.108, 3.252, 0.498], [6.664, 5.541, 1.899], [1.608, 6.241, 7.51], [1.429, 0.381, 0.712], [8.529, 6.352, 4.339], [2.558, 4.259, 2.251], [2.856, 8.634, 9.164], [3.266, 8.792, 3.646], [7.986, 2.98, 2.524], [1.706, 0.68, 5.183], [3.59, 1.161, 2.659]], "Ti": [[7.773, 8.152, 6.944], [9.296, 5.884, 9.422]]}}, "structure_relaxed_by_dft": {"cubic_cell_side_angstrom": 10.217, "positions_angstrom": {"N": [[5.333, 1.238, 3.067], [2.583, 0.192, 3.76], [5.871, 8.456, 6.857], [6.459, 3.907, 2.538], [1.5, 6.638, 5.808], [2.43, 7.655, 7.828], [3.568, 2.923, 2.655], [3.593, 8.279, 5.24], [1.426, 9.408, 9.675], [9.941, 3.914, 9.253], [8.542, 9.999, 7.109], [8.751, 2.632, 6.609], [5.088, 5.494, 8.95], [5.423, 6.791, 1.913]], "O": [[0.314, 9.581, 1.58], [8.767, 3.126, 3.921], [9.979, 7.127, 0.223], [5.068, 0.919, 6.69], [2.939, 0.637, 1.256], [0.621, 1.676, 0.411], [8.332, 1.764, 9.085], [5.885, 7.257, 4.478], [7.707, 6.819, 8.435], [4.562, 5.944, 6.352], [5.058, 3.047, 4.948], [8.35, 7.654, 5.347], [0.122, 1.091, 5.133], [0.381, 4.267, 5.454], [7.105, 9.131, 2.909], [2.725, 1.828, 5.84], [4.394, 3.378, 7.336], [7.772, 1.407, 2.264], [2.16, 4.97, 3.679], [7.655, 4.382, 8.386], [7.32, 5.556, 0.393], [7.68, 6.349, 2.925], [8.119, 5.128, 5.349], [7.647, 0.723, 4.765], [3.945, 9.664, 8.559], [3.493, 7.74, 0.13], [0.079, 6.212, 7.941], [2.554, 4.97, 7.875], [10.011, 6.214, 3.801], [1.51, 9.573, 6.116], [3.324, 5.348, 1.373], [4.686, 9.05, 2.932], [6.488, 10.151, 8.799], [1.246, 3.915, 1.431], [8.962, 3.486, 1.364], [2.751, 7.608, 2.643], [8.836, 9.396, 9.733]], "Si": [[1.015, 5.543, 4.64], [8.09, 0.21, 8.728], [5.931, 8.003, 3.027], [5.179, 2.954, 3.318], [9.052, 3.783, 5.365], [4.956, 7.412, 5.794], [6.908, 0.496, 3.297], [4.207, 4.967, 7.67], [8.713, 3.126, 8.289], [10.183, 8.745, 0.184], [5.3, 9.879, 7.708], [8.842, 0.995, 5.873], [6.675, 5.576, 9.038], [4.288, 2.272, 6.184], [3.734, 6.9, 1.478], [2.224, 8.14, 6.212], [0.122, 3.202, 0.536], [6.631, 5.56, 1.909], [1.629, 6.198, 7.46], [1.42, 0.318, 0.762], [8.493, 6.364, 4.344], [2.56, 4.255, 2.28], [2.841, 8.618, 9.148], [3.267, 8.804, 3.649], [7.987, 2.983, 2.515], [1.723, 0.688, 5.201], [3.603, 1.169, 2.667]], "Ti": [[7.756, 8.198, 6.953], [9.299, 5.805, 9.329]]}}, "run_times": ["a learned potential's quench at 7 K/ps in LAMMPS, 4 melts to a run, 4 runs (397 to 402 atoms): 5,019 to 5,116 s each on 4 vCPUs (AMD EPYC).", "a learned potential's quench of 6 small cells in LAMMPS (80 atoms): 327 s on 4 vCPUs (AMD EPYC).", "r²SCAN relaxation, 6 runs (77 to 80 atoms): 19 to 66 s each on 16 vCPUs (AMD EPYC, Intel Xeon).", "r²SCAN single point, 6 runs (77 to 80 atoms): 7 to 10 s each on 16 vCPUs (AMD EPYC, Intel Xeon).", "HSE06 single point, 6 runs (77 to 80 atoms): 15 to 30 s each on 16 vCPUs (AMD EPYC)."]}